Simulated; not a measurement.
{"formula": "LiLaSiO4", "space_group": "P2_1/c", "property": "effective masses", "method": {"name": "r²SCAN without spin–orbit coupling or phonons, as the bare bands' conductivity masses, averaged over each edge's carriers at 300 K", "program": "The DFT code and BoltzTraP2 26.3.1", "known_error": "We have no test on bands as narrow as its holes', whose masses depend strongly on the functional, and whose real carriers often hop as small polarons, while in our tests the electrons' masses of 12 semiconductors were 8% off HSE06's."}, "notes": ["A carrier's mass is the harmonic mean over directions.", "The distance to the next band is the least at one k-point, among the states within 0.1 eV of the edge.", "The remaining notes are on the crystal's structure and ground state.", "The gap in r²SCAN is typically 20 to 30% too narrow, by our tests."], "structure": {"cell": {"a": 5.602, "b": 6.43, "c": 11.29, "beta": 112.73}, "sites": [["Li", "4e", 0.0702, 0.1301, 0.4248], ["La", "4e", 0.4393, 0.6193, 0.6485], ["Si", "4e", 0.0858, 0.6533, 0.3558], ["O", "4e", 0.1651, 0.6629, 0.9641], ["O", "4e", 0.2046, 0.0625, 0.938], ["O", "4e", 0.2261, 0.143, 0.2234], ["O", "4e", 0.2272, 0.6621, 0.2528]], "relaxed_in": "r²SCAN", "starting_structure": "a guess, made by putting other elements into another crystal's structure, and relaxing or resizing it with learned potentials"}, "values": {"electron_mass_mₑ": 0.91, "electron_masses_by_direction_mₑ": {"along b": 0.83, "at 9° from the normal to the ab plane": 0.87, "at 9° from a": 1.1}, "electron_density_of_states_mass_mₑ": 0.87, "effective_density_of_conduction_states_at_300_K_per_cm3": 2e+19, "conduction_bottom_at": "Γ", "distance_to_the_next_conduction_band_eV": 0.35, "hole_mass_mₑ": 3.0, "hole_masses_by_direction_mₑ": {"at 13° from c": 1.6, "along b": 5.4, "at 13° from the normal to the bc plane": 6.1}, "hole_density_of_states_mass_mₑ": 3.6, "effective_density_of_valence_states_at_300_K_per_cm3": 1.7e+20, "valence_top_at": "Γ", "distance_to_the_next_valence_band_eV": 0.09}, "ground_state": {"method": "r²SCAN", "program": "dft", "energy_above_hull_meV_per_atom": 22, "magnetic_order": "none"}, "run_times": {"this_property": ["r²SCAN single point with band energies, 5 runs (28 atoms, 24 k-points): from 12 s (bands at 48 k-points) to 47 s (bands at 239 k-points) on 16 vCPUs, summing to 2.7 min.", "BoltzTraP2, band interpolation and Boltzmann transport (28 atoms, 10 bands, 492 irreducible k-points): 4 s on 4 vCPUs (AMD EPYC).", "Together these used 43 vCPU-minutes."]}}